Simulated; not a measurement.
{"reaction": "Ir(hfac)(CO) + H2 → IrH2(hfac)(CO)", "what": "Oxidative addition in the gas: the metal inserts into the H–H bond of H2.", "abbreviations": {"hfac": "hexafluoroacetylacetonate, C5HO2F6"}, "about": "One reaction of two uncharged molecules in the gas. The first is a precursor for atomic layer or chemical vapour deposition, a fragment of one or the product of its earlier exchanges, and the other a co-reactant, etchant, by-product or radical that it may meet. Such reactions run where doses overlap, and are only analogues of those on a surface. The reaction was listed by rule, so the same pair may react faster in another way, and its molecules may never have been made. Each is taken as a monomer, though some, such as BH3 and many of Al's, dimerise. Formulas show which atoms are joined, and no multiple bonds.", "method": {"program": "PySCF 2.15.1, in Gaussian basis sets with density fitting. Elements beyond Kr have scalar-relativistic core potentials, and lighter ones no relativity.", "search": "The learned potential OrbMol-v2 searched each molecule's shapes, conformers and spins. It sought the path from random guesses with the bonds half made, and by drawing the free molecules together, and followed each saddle down on both sides. Isomers of one complex are taken to interconvert freely.", "structures": "The lowest few forms of each molecule and the lowest path's saddles were relaxed in ωB97X-D3(BJ), in def2-TZVP with def2-SVP on C and H. So were that path's intermediates, and the reactants' complex and the deepest one where the potential binds them by over 34 kJ/mol, in one whole spin. That functional also gave the harmonic vibrations (by finite differences), the dipoles, the Mayer bond orders and the Hirshfeld charges, whose free atoms are spherical, spin-restricted Hartree–Fock ones.", "energies": "Single points on those structures in def2-TZVPD, with no counterpoise correction. ωB97M-V is the main method, and each molecule has the spin that is lowest in it. Open shells are unrestricted, and so is a singlet saddle, pair's complex or molecule with a partly filled d shell, where ωB97X-D3(BJ) finds that lower. Those states were tested for stability only in that functional, from which the others start. The d⁰ molecules of Cr, Ru and Os were tested too, unless a doubt says otherwise, but are taken as open shells only where all four functionals prefer that by 8 kJ/mol or more, since exact exchange favours it. Other singlet molecules are restricted and untested. r²SCAN has no exact exchange, and usually puts barriers too low. Spin–orbit coupling is left out, but for the levels of free O, OH and halogen atoms, which are from separate first-order PBE0 runs in our DFT code.", "thermal_terms": "Ideal gases at 1 bar, of rigid rotors with unscaled harmonic vibrations, each in one conformer. The entropy of modes under about 100 cm⁻¹ is damped by Grimme's formula. All the methods share these terms.", "rates": "Transition-state theory from the free reactants over each saddle, with Eckart's tunnelling. That is in series with their meeting, as hard spheres 5 Å across, and with the products' parting, by detailed balance with such a meeting (or for a single product, with its falling apart at kT/h). They're forward rates, in the limit of high pressure, with any complex in a steady state. An error of 10 kJ/mol changes one eightfold at 300 °C. The shared entropies' error can be tenfold too, and isn't in the spread."}, "known_errors": ["Against measurements on small molecules, ωB97M-V missed three of our five marks. Its reaction enthalpies are off by 7 kJ/mol on average (8%) in 27 cases with no transition metal, which passed, and by 20 (24%) in 14 with one, which missed. Its 16 rates of abstraction are off threefold on average, which passed. Its 12 other rates are off twentyfold, and their changes between like cases by 106%, which missed. The worst are its only two of transition metals: Ti(NMe2)4 with NH3 is ten million times too slow, for no known reason, and Fe(CO)4 with H2, which changes spin, 20,000 times too fast. Its 20 activation energies are off by 7 kJ/mol (42%), which missed. In that order CCSD(T), which lacks that Ti case, is off by 6%, 16%, elevenfold, eightfold and 21%. Four more cases have no calculated rate. Nearly all the rates are of silanes and germanes, and none is of Mo, W, Ru, Rh or Ir, nor of an exchange between centres, a silylation, an addition to an oxo or a transfer of O.", "In 47 random cases with a rate, most of them small, a separate search from other random starts gave one over ten times higher in 1 (2%), by 300,000 times, and over ten times lower in 2.", "DFT refines only the potential's lowest saddle for a stage, unless that fails. "], "molecules": {"Ir(hfac)(CO)": {"spin": "singlet", "charges_e": ["Ir +0.16"], "dipole_D": 1.16, "symmetry_number": 1}, "H2": {"spin": "singlet", "reacting_bonds": ["H–H 0.76 Å, order 1.00"], "dipole_D": 0.0, "symmetry_number": 2}, "IrH2(hfac)(CO)": {"spin": "singlet", "reacting_bonds": ["Ir–H 1.55 Å, order 0.89"], "charges_e": ["Ir +0.16"], "dipole_D": 0.38, "symmetry_number": 1}}, "the_parted_bond_in_the_product": "H–H 1.59 Å, order 0.09", "reaction_enthalpy_at_298_K_kJ_mol": {"ωB97M-V": -196.5, "PW6B95-D3(BJ)": -183.3, "PBE0-D3(BJ)": -199.2, "r²SCAN-D4": -200.0, "range": "16.7 kJ/mol, 9% of their mean size", "signs": "agree"}, "of_which_zero_point_kJ_mol": 17.9, "reaction_entropy_at_298_K_J_mol_K": -112.9, "ωB97M-V_reaction_free_energy_at_1_bar_kJ_mol": {"100 °C": -154.1, "200 °C": -142.2, "300 °C": -130.1, "400 °C": -118.0}, "paths": [{"whole_spin": "singlet", "tries": 72, "path": "The lowest found. A lower one may exist.", "stages": [{"no_barrier": "On the potential the free reactants can fall together into the product with no barrier. ωB97X-D3(BJ) single points at 23 places on that approach, from +3 to -210 kJ/mol over those molecules in their lowest spins, show none over 4 kJ/mol, though one between two of them wouldn't show, and that functional and basis tend to bind more than ωB97M-V does."}]}], "rates": {"no_saddle": "The methods enter only by the reaction's free energy, so their agreement says nothing of the rate's error.", "°C": [100, 200, 300, 400], "log10_rate_constant_cm3_per_molecule_and_s": {"hard spheres": [-8.8, -8.8, -8.7, -8.7]}, "ωB97M-V_log10_chance_per_collision": [0.0, 0.0, 0.0, 0.0], "ωB97M-V_limited_at_300_°C_by": "the reactants' meeting, so this is only a ceiling, and the need to line up can make the real rate far lower"}, "doubts": ["A single product has to lose its energy in collisions, so at a reactor's low pressure the rate can be far lower, or the product may fall apart in another way."], "run_times": ["search over shapes, conformers and spins, with the learned potential OrbMol-v2, 3 runs (2 to 19 atoms): 12 to 64 s each on 4 vCPUs (AMD EPYC, Intel Xeon).", "ωB97X-D3(BJ) relaxations and vibrations, and single points in four functionals, in PySCF, 2 runs (17 to 19 atoms): 3,699 to 5,385 s each on 16 vCPUs (Intel Xeon).", "ωB97X-D3(BJ) relaxations and vibrations, and single points in four functionals, in PySCF (2 atoms): 8 s on 4 vCPUs (AMD EPYC).", "search for a reaction's path, with the learned potential OrbMol-v2 (19 atoms): 536 s on 16 vCPUs (AMD EPYC).", "ωB97X-D3(BJ) single points along a path, in PySCF (19 atoms): 2,013 s on 16 vCPUs (Intel Xeon)."]}